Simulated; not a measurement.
{"material": "Fm-3m CoSi₂(111) on F-43m ZnSe(110)", "family": "metals on semiconductors and insulators", "design": {"substrate": "ZnSe", "film": "CoSi2", "fit": 1}, "method": "One abrupt interface between two stoichiometric slabs in vacuum, at 0 K, with the film strained to the substrate. Indices are on the axes of each space group's standard setting. Each crystal was relaxed beforehand in r²SCAN+rVV10 in VASP. The learned potential PET-MAD ranked its faces and endings, and with D3 chose the arrangement, and but for magnetic metals and some other magnets set the film's thinning and inner displacements and each slab's far face, which DFT holds as they are. r²SCAN+rVV10 in our DFT code (PAW, 480 eV, dipole correction) relaxed up to 6 Å on each side of the interface, and the same atoms of each slab alone, for up to three pairs of endings. The values are those of the pair with the highest work of separation less the cost of its two cuts, which is the potential's less what the bare slabs gain in DFT. Band edges are those of the unstrained bulk crystals in HSE06, plus any spin–orbit shift from r²SCAN in VASP, lined up by the atoms' potentials in each slab's middle, and followed to the interface along any field there.", "check_against_measurements": {"summary": "The barriers were compared with published measurements on 249 pairs, whatever face was measured and with a pair's two barriers related by its measured gap, and were 0.45 eV off for electrons and 0.53 for holes (root mean square), with the largest misses on wide gaps. Their differences between two substrates under one metal beat predicting none, though for electrons only narrowly without the gaps of over 5 eV, but those between two metals on one substrate didn't: they were 0.44 eV off against 0.38, though 70% of those measured at 0.2 eV or more had the right sign. The works were compared with those of 62 pairs, mostly from liquid drops on ceramics or glass and then raised by 28% (the median by which the solid metals' calculated surface energies exceed their liquids' measured surface tensions), and were 0.76 J/m² too high on average, most of all on nitrides, SiC and diamond, and their differences were worse than predicting none (1.04 against 0.54 J/m²). The dipole is unchecked. Where two metals' barriers were calculated to differ by 0.65 eV or more, the measured difference was typically a third of that, so a ranking of metals is the calculation's, and may not hold in real contacts. The 25 electron barriers that were calculated at 0.6 eV or less, with 1.5 eV or more for holes, were 0.5 eV too low on average. About a fifth of the library was added after this comparison: most of its magnets, ordered alloys and semimetals, every crystal of over 24 atoms, and those with Pr, Nd or a noble gas. Eleven electron barriers with those metals, seven of them Cr's, were then 0.77 eV off, or 0.43 without Cr on BN, which was 2.2 eV too low. Three more were stopped unfinished.", "properties": {"electron barrier": {"bar": "missed, with an error in a change of substrate of 0.63 eV, against a bar of 0.40 and 1.31 for predicting no change", "least_change_taken_as_resolved": "0.65 eV"}, "hole barrier": {"bar": "missed, with an error in a change of substrate of 0.80 eV, against a bar of 0.40 and 1.71 for predicting no change", "least_change_taken_as_resolved": "0.8 eV"}}, "failed": {"a barrier's change between two metals on one substrate": "an error of 0.44 eV, against a bar of 0.40 and 0.38 for predicting no change", "work of separation": "an error in a change of 1.04 J/m², against a bar of 0.45 and 0.54 for predicting no change"}}, "known_limit": "Against measurements of liquid metals on crystals with a gap, this method's works of separation did worse than predicting no change. They are those of ideal, clean faces, and can be many times the measured ones, above all on diamond, SiC and nitrides. Our DFT code often warns that a k-mesh, which is shifted off Γ, lacks the crystal's symmetry. For 107 bulk crystals with that warning, the HSE06 gaps were within 0.1 eV of VASP's. Its effect on the slabs is untested.", "warnings": ["Nothing tests how far the two crystals would react in time, or whether this interface could be grown. Other faces, endings or oxygen contents can give very different values."], "caution": "Some of these results are doubtful; see the notes after them.", "substrate": {"formula": "ZnSe", "space_group": "F-43m", "lattice_lengths_A": [5.645, 5.645, 5.645], "face": "(110)", "cells_in_the_ending": 1, "outer_planes_before_relaxing": "ZnSe, ZnSe at 2.0 Å", "on_the_relaxed_bare_face": "each element's outermost atom lies at a depth of 0.0 Å for Se and 0.6 Å for Zn", "hse06_gap_eV": 2.34, "r2scan_rvv10_gap_without_spin_orbit_coupling_eV": 1.87, "spin_orbit_coupling_included": true, "bare_ionisation_energy_eV": 6.18, "bare_electron_affinity_eV": 3.83}, "film": {"formula": "CoSi2", "space_group": "Fm-3m", "lattice_lengths_A": [5.308, 5.308, 5.308], "face": "(111)", "cells_in_the_ending": 1, "outer_planes_before_relaxing": "Si, Co at 0.8 Å, Si at 1.5 Å", "on_the_relaxed_bare_face": "each element's outermost atom lies at a depth of 0.0 Å for Si and 0.7 Å for Co", "note": "The lattice lengths are the unstrained crystal's, and the bare levels the strained film's.", "bare_work_function_eV": 5.22}, "fit": "11 cells of CoSi₂(111) on 6 of ZnSe(110), with [2-31] along [1-1-1], in 135.2 Å² and 252 atoms; the film is strained by +3.6% and −2.8% in the plane and +0.2% along its normal", "values": {"electron_barrier_eV": 0.73, "hole_barrier_eV": 1.61, "work_of_separation_J_per_m2": 0.9, "shortest_distance_across_A": 2.35, "interface_dipole_eV": 0.65}, "standard_errors": {}, "definitions": {"electron_barrier_eV": "The substrate's conduction edge less the Fermi level.", "hole_barrier_eV": "The Fermi level less the substrate's valence edge.", "work_of_separation_J_per_m2": "The energy to part the interface into two relaxed slabs, with the film still strained.", "shortest_distance_across_A": "The shortest distance between an atom of the substrate and one of the film.", "interface_dipole_eV": "How far joining raises the film's levels against the substrate's, from where a common vacuum level puts them."}, "search": ["the learned potential PET-MAD, with D3's dispersion, relaxed 32 placings, and has a work of separation of 0.80 J/m² for this one", "ZnSe ends, before relaxing and in one cell of its face, in ZnSe, ZnSe at 2.0 Å", "CoSi₂ ends, before relaxing and in one cell of its face, in Si, Co at 0.8 Å, Si at 1.5 Å"], "other_endings": [], "bonding": "shortest distance across 2.35 Å (Si–Se, the film's atom first); contacts within 1.17 times their covalent radii and 0.7 Å of both atoms' shortest: Si–Se 4.4 per nm² at 2.35–2.47 Å, Co–Zn 4.4 per nm² at 2.36–2.66 Å, Si–Zn 6.7 per nm² at 2.41–2.72 Å, Co–Se 2.2 per nm² at 2.50–2.61 Å", "structure": {"cell_A": [[7.983, 5.645, 0.0], [-7.983, 11.289, 0.0], [0.0, 0.0, 44.8]], "symbols": "Zn Se Zn Se Zn Se Zn Se Zn Se Zn Se Zn Se Zn Se Zn Se Zn Se Zn Se Zn Se Zn Se Zn Se Zn Se Zn Se Zn Se Zn Se Zn Se Zn Se Zn Se Zn Se Zn Se Zn Se Zn Se Zn Se Zn Se Zn Se Zn Se Zn Se Zn Se Zn Se Zn Se Zn Se Zn Se Zn Se Zn Se Zn Se Zn Se Zn Se Zn Se Zn Se Zn Se Zn Se Zn Se Zn Se Zn Se Zn Se Zn Se Zn Se Zn Se Zn Se Zn Se Zn Se Zn Se Zn Se Zn Se Zn Se Zn Se Zn Se Si Co Si Si Co Si Si Co Si Si Co Si Si Co Si Si Co Si Si Co Si Si Co Si Si Co Si Si Co Si Si Co Si Si Co Si Si Co Si Si Co Si Si Co Si Si Co Si Si Co Si Si Co Si Si Co Si Si Co Si Si Co Si Si Co Si Si Co Si Si Co Si Si Co Si Si Co Si Si Co Si Si Co Si Si Co Si Si Co Si Si Co Si Si Co Si Si Co Si Si Co Si Si Co Si Si Co Si Si Co Si Si Co Si Si Co Si Si Co Si Si Co Si Si Co Si Si Co Si Si Co Si", "substrate_atoms": 120, "positions_from_the_learned_potential_A": [[-2.0, 8.88, 7.8], [-0.0, 10.0, 7.17], [3.99, 11.28, 9.24], [-2.0, 7.05, 9.34], [-1.99, 8.48, 11.34], [-3.99, 9.9, 11.29], [-3.99, 5.64, 13.31], [-2.0, 7.06, 13.31], [-2.0, 8.47, 15.3], [-3.99, 9.88, 15.3], [-3.99, 5.64, 17.3], [-2.0, 7.06, 17.3], [-2.0, 8.47, 19.29], [-3.99, 9.88, 19.29], [3.92, 11.24, 21.28], [-2.03, 6.93, 21.15], [-2.14, 8.38, 23.02], [-4.11, 9.73, 23.16], [3.74, 10.86, 25.36], [-2.3, 6.84, 24.9], [-2.0, 14.53, 7.8], [-0.0, 15.65, 7.17], [-3.99, 11.28, 9.24], [-2.0, 12.7, 9.34], [-1.99, 14.12, 11.34], [3.99, 4.25, 11.29], [-3.99, 11.29, 13.31], [-2.0, 12.7, 13.31], [-2.0, 14.11, 15.3], [3.99, 4.23, 15.3], [-3.99, 11.29, 17.3], [-2.0, 12.7, 17.3], [-2.0, 14.11, 19.29], [3.99, 4.23, 19.29], [-4.03, 11.35, 21.26], [-2.02, 12.73, 21.35], [-2.08, 14.16, 23.33], [4.09, 4.45, 23.37], [-4.18, 9.78, 25.53], [-2.12, 12.69, 25.38], [1.99, 3.24, 7.8], [3.99, 4.36, 7.17], [0.0, 16.92, 9.24], [-5.99, 12.7, 9.34], [2.0, 2.83, 11.34], [0.0, 4.25, 11.29], [0.0, 0.0, 13.31], [2.0, 1.41, 13.31], [2.0, 2.82, 15.3], [0.0, 4.23, 15.3], [0.0, 0.0, 17.3], [2.0, 1.41, 17.3], [2.0, 2.82, 19.29], [0.0, 4.23, 19.29], [-7.93, 11.27, 21.33], [1.99, 1.49, 21.32], [2.08, 3.03, 23.26], [0.1, 4.39, 23.31], [-7.17, 11.0, 25.46], [-5.47, 12.61, 24.87], [1.99, 8.88, 7.8], [3.99, 10.0, 7.17], [0.0, 5.63, 9.24], [2.0, 7.05, 9.34], [2.0, 8.48, 11.34], [0.0, 9.9, 11.29], [0.0, 5.64, 13.31], [2.0, 7.06, 13.31], [2.0, 8.47, 15.3], [-0.0, 9.88, 15.3], [0.0, 5.64, 17.3], [2.0, 7.06, 17.3], [2.0, 8.47, 19.29], [-0.0, 9.88, 19.29], [0.04, 5.65, 21.24], [2.02, 7.05, 21.29], [1.93, 8.47, 23.26], [-0.17, 9.72, 23.2], [-0.16, 5.75, 25.36], [1.9, 7.17, 25.38], [-5.99, 8.88, 7.8], [-3.99, 10.0, 7.17], [0.0, 11.28, 9.24], [2.0, 12.7, 9.34], [-5.99, 8.48, 11.34], [0.0, 15.54, 11.29], [0.0, 11.29, 13.31], [2.0, 12.7, 13.31], [2.0, 14.11, 15.3], [0.0, 15.52, 15.3], [0.0, 11.29, 17.3], [2.0, 12.7, 17.3], [2.0, 14.11, 19.29], [0.0, 15.52, 19.29], [-0.07, 11.25, 21.29], [1.93, 12.64, 21.23], [1.84, 14.03, 23.19], [-0.03, 15.55, 23.42], [-0.37, 10.75, 25.38], [1.73, 12.22, 24.85], [-2.0, 3.24, 7.8], [-0.0, 4.36, 7.17], [3.99, 5.63, 9.24], [5.99, 7.05, 9.34], [-1.99, 2.83, 11.34], [3.99, 9.9, 11.29], [3.99, 5.64, 13.31], [5.99, 7.06, 13.31], [5.99, 8.47, 15.3], [3.99, 9.88, 15.3], [3.99, 5.64, 17.3], [5.99, 7.06, 17.3], [-2.0, 2.82, 19.29], [3.99, 9.88, 19.29], [4.06, 5.7, 21.26], [6.07, 7.07, 21.31], [-1.85, 2.98, 23.16], [3.98, 9.75, 23.21], [5.04, 5.32, 25.46], [6.11, 7.59, 25.4], [-0.37, 15.57, 37.63], [-6.86, 11.47, 37.01], [-6.11, 9.43, 36.24], [-6.89, 11.47, 34.72], [-6.12, 9.43, 33.94], [-0.26, 15.59, 33.17], [-6.09, 9.45, 31.66], [-0.27, 15.6, 30.93], [-6.77, 11.5, 30.15], [-0.27, 15.59, 28.71], [-6.82, 11.48, 27.86], [-6.03, 9.45, 27.24], [-1.1, 11.98, 37.63], [0.39, 13.53, 37.01], [1.15, 11.48, 36.24], [0.37, 13.53, 34.72], [1.14, 11.48, 33.94], [-0.99, 12.0, 33.17], [1.18, 11.48, 31.65], [-0.98, 11.97, 30.87], [0.52, 13.55, 30.23], [-0.96, 12.01, 28.62], [0.54, 13.58, 28.02], [1.37, 11.63, 27.17], [-4.72, 10.96, 37.63], [-3.24, 12.5, 37.01], [-2.48, 10.45, 36.24], [-3.26, 12.5, 34.72], [-2.49, 10.45, 33.94], [-4.62, 10.97, 33.17], [-2.5, 10.47, 31.66], [-4.61, 11.01, 30.86], [-3.09, 12.5, 30.06], [-4.65, 11.03, 28.59], [-3.1, 12.49, 27.7], [-2.26, 10.43, 27.21], [1.81, 9.42, 37.63], [3.3, 10.96, 37.01], [4.05, 8.91, 36.24], [3.27, 10.96, 34.72], [4.04, 8.91, 33.94], [1.91, 9.44, 33.17], [4.07, 8.92, 31.64], [1.95, 9.44, 30.84], [3.45, 11.0, 30.11], [1.98, 9.46, 28.55], [3.49, 11.01, 27.8], [4.14, 9.0, 27.22], [-1.82, 8.39, 37.63], [-0.33, 9.94, 37.01], [0.43, 7.89, 36.24], [-0.36, 9.93, 34.72], [0.41, 7.89, 33.94], [-1.72, 8.41, 33.17], [0.43, 7.92, 31.65], [-1.69, 8.45, 30.86], [-0.16, 9.97, 30.07], [-1.66, 8.45, 28.6], [-0.14, 10.01, 27.71], [0.52, 7.97, 27.19], [2.53, 13.01, 37.63], [-3.96, 8.91, 37.01], [-3.2, 6.86, 36.24], [-3.99, 8.91, 34.72], [-3.22, 6.86, 33.94], [2.64, 13.03, 33.17], [-3.17, 6.87, 31.64], [2.68, 13.05, 30.88], [-3.82, 8.96, 30.1], [2.72, 13.07, 28.61], [-3.82, 9.01, 27.77], [-3.04, 6.98, 27.17], [4.71, 6.85, 37.63], [-1.78, 2.75, 37.01], [6.96, 6.35, 36.24], [-1.81, 2.75, 34.72], [6.94, 6.35, 33.94], [4.82, 6.87, 33.17], [6.94, 6.36, 31.66], [4.82, 6.87, 30.85], [-1.68, 2.77, 30.07], [4.82, 6.83, 28.59], [-1.72, 2.73, 27.71], [7.07, 6.26, 27.22], [1.08, 5.82, 37.63], [2.57, 7.37, 37.01], [3.33, 5.32, 36.24], [2.55, 7.37, 34.72], [3.31, 5.32, 33.94], [1.19, 5.84, 33.17], [3.36, 5.31, 31.65], [1.23, 5.88, 30.89], [2.71, 7.41, 30.06], [1.22, 5.86, 28.65], [2.71, 7.37, 27.7], [3.41, 5.23, 27.32], [-2.55, 4.8, 37.63], [-1.06, 6.34, 37.01], [-0.3, 4.3, 36.24], [-1.08, 6.34, 34.72], [-0.32, 4.3, 33.94], [-2.44, 4.82, 33.17], [-0.28, 4.31, 31.65], [-2.41, 4.82, 30.86], [-0.92, 6.38, 30.17], [-2.37, 4.81, 28.59], [-0.89, 6.39, 27.9], [-0.16, 4.31, 27.3], [3.98, 3.26, 37.63], [5.47, 4.8, 37.01], [-1.75, 14.05, 36.24], [5.45, 4.8, 34.72], [-1.77, 14.05, 33.94], [4.09, 3.28, 33.17], [-1.75, 14.02, 31.66], [4.11, 3.23, 30.87], [5.58, 4.8, 30.12], [4.11, 3.21, 28.59], [5.58, 4.74, 27.78], [-1.5, 14.06, 27.21], [0.36, 2.23, 37.63], [1.84, 3.78, 37.01], [-5.38, 13.02, 36.24], [1.82, 3.78, 34.72], [-5.4, 13.02, 33.94], [0.46, 2.25, 33.17], [-5.41, 13.03, 31.67], [0.44, 2.26, 30.86], [1.97, 3.8, 30.19], [0.42, 2.22, 28.59], [1.93, 3.77, 27.96], [-5.34, 13.06, 27.17]], "relaxed_positions_A": [[-2.0, 8.88, 7.8], [-0.0, 10.0, 7.17], [3.99, 11.28, 9.24], [-2.0, 7.05, 9.34], [-1.99, 8.48, 11.34], [-3.99, 9.9, 11.29], [-3.99, 5.64, 13.31], [-2.0, 7.06, 13.31], [-2.0, 8.47, 15.3], [-3.99, 9.88, 15.3], [-3.99, 5.64, 17.3], [-2.0, 7.06, 17.3], [-2.0, 8.47, 19.29], [-3.99, 9.88, 19.29], [3.91, 11.24, 21.3], [-2.03, 6.92, 21.14], [-2.16, 8.35, 23.03], [-4.11, 9.74, 23.16], [3.75, 10.81, 25.36], [-2.32, 6.82, 24.9], [-2.0, 14.53, 7.8], [-0.0, 15.65, 7.17], [-3.99, 11.28, 9.24], [-2.0, 12.7, 9.34], [-1.99, 14.12, 11.34], [3.99, 4.25, 11.29], [-3.99, 11.29, 13.31], [-2.0, 12.7, 13.31], [-2.0, 14.11, 15.3], [3.99, 4.23, 15.3], [-3.99, 11.29, 17.3], [-2.0, 12.7, 17.3], [-2.0, 14.11, 19.29], [3.99, 4.23, 19.29], [-4.03, 11.36, 21.27], [-2.02, 12.74, 21.35], [-2.07, 14.17, 23.33], [4.08, 4.46, 23.38], [-4.11, 9.73, 25.54], [-2.06, 12.72, 25.35], [1.99, 3.24, 7.8], [3.99, 4.36, 7.17], [0.0, 16.92, 9.24], [-5.99, 12.7, 9.34], [2.0, 2.83, 11.34], [0.0, 4.25, 11.29], [0.0, 0.0, 13.31], [2.0, 1.41, 13.31], [2.0, 2.82, 15.3], [0.0, 4.23, 15.3], [0.0, 0.0, 17.3], [2.0, 1.41, 17.3], [2.0, 2.82, 19.29], [0.0, 4.23, 19.29], [-7.91, 11.27, 21.34], [2.0, 1.5, 21.32], [2.08, 3.03, 23.31], [0.09, 4.39, 23.32], [-7.24, 11.1, 25.47], [-5.44, 12.59, 24.88], [1.99, 8.88, 7.8], [3.99, 10.0, 7.17], [0.0, 5.63, 9.24], [2.0, 7.05, 9.34], [2.0, 8.48, 11.34], [0.0, 9.9, 11.29], [0.0, 5.64, 13.31], [2.0, 7.06, 13.31], [2.0, 8.47, 15.3], [0.0, 9.88, 15.3], [0.0, 5.64, 17.3], [2.0, 7.06, 17.3], [2.0, 8.47, 19.29], [0.0, 9.88, 19.29], [0.05, 5.65, 21.25], [2.02, 7.05, 21.27], [1.91, 8.48, 23.26], [-0.19, 9.71, 23.19], [-0.17, 5.76, 25.39], [1.89, 7.2, 25.37], [-5.99, 8.88, 7.8], [-3.99, 10.0, 7.17], [0.0, 11.28, 9.24], [2.0, 12.7, 9.34], [-5.99, 8.48, 11.34], [0.0, 15.54, 11.29], [0.0, 11.29, 13.31], [2.0, 12.7, 13.31], [2.0, 14.11, 15.3], [0.0, 15.52, 15.3], [0.0, 11.29, 17.3], [2.0, 12.7, 17.3], [2.0, 14.11, 19.29], [0.0, 15.52, 19.29], [-0.07, 11.26, 21.31], [1.93, 12.64, 21.23], [1.83, 14.02, 23.24], [-0.02, 15.57, 23.43], [-0.36, 10.73, 25.4], [1.75, 12.16, 24.85], [-2.0, 3.24, 7.8], [-0.0, 4.36, 7.17], [3.99, 5.63, 9.24], [5.99, 7.05, 9.34], [-1.99, 2.83, 11.34], [3.99, 9.9, 11.29], [3.99, 5.64, 13.31], [5.99, 7.06, 13.31], [5.99, 8.47, 15.3], [3.99, 9.88, 15.3], [3.99, 5.64, 17.3], [5.99, 7.06, 17.3], [-2.0, 2.82, 19.29], [3.99, 9.88, 19.29], [4.06, 5.7, 21.27], [6.08, 7.06, 21.28], [-1.84, 2.97, 23.15], [3.98, 9.72, 23.19], [5.06, 5.29, 25.49], [6.1, 7.56, 25.37], [-0.4, 15.58, 37.66], [-6.89, 11.49, 37.04], [-6.14, 9.44, 36.26], [-6.92, 11.48, 34.74], [-6.15, 9.44, 33.96], [-0.29, 15.6, 33.19], [-6.1, 9.45, 31.68], [-0.28, 15.6, 30.95], [-6.77, 11.5, 30.16], [-0.28, 15.59, 28.72], [-6.82, 11.47, 27.86], [-6.03, 9.44, 27.24], [-1.12, 11.99, 37.66], [0.36, 13.54, 37.04], [1.12, 11.49, 36.26], [0.34, 13.54, 34.74], [1.11, 11.49, 33.96], [-1.02, 12.01, 33.19], [1.18, 11.48, 31.66], [-0.98, 11.98, 30.9], [0.52, 13.55, 30.25], [-0.96, 12.03, 28.64], [0.54, 13.59, 28.03], [1.35, 11.65, 27.2], [-4.75, 10.97, 37.66], [-3.27, 12.51, 37.04], [-2.51, 10.46, 36.26], [-3.29, 12.51, 34.74], [-2.52, 10.47, 33.96], [-4.65, 10.99, 33.19], [-2.5, 10.46, 31.67], [-4.61, 11.0, 30.88], [-3.1, 12.5, 30.09], [-4.67, 11.04, 28.61], [-3.11, 12.48, 27.72], [-2.25, 10.45, 27.25], [1.78, 9.43, 37.66], [3.27, 10.97, 37.04], [4.02, 8.92, 36.26], [3.24, 10.97, 34.74], [4.01, 8.93, 33.96], [1.88, 9.45, 33.19], [4.07, 8.92, 31.65], [1.94, 9.44, 30.87], [3.44, 11.0, 30.13], [1.97, 9.47, 28.58], [3.49, 11.03, 27.81], [4.15, 9.01, 27.24], [-1.85, 8.4, 37.66], [-0.36, 9.95, 37.04], [0.4, 7.9, 36.26], [-0.39, 9.95, 34.74], [0.38, 7.9, 33.96], [-1.74, 8.42, 33.19], [0.44, 7.92, 31.66], [-1.68, 8.44, 30.88], [-0.17, 9.97, 30.09], [-1.66, 8.44, 28.61], [-0.14, 10.02, 27.73], [0.53, 7.97, 27.21], [2.5, 13.02, 37.66], [-3.99, 8.92, 37.04], [-3.23, 6.87, 36.26], [-4.02, 8.92, 34.74], [-3.25, 6.87, 33.96], [2.61, 13.04, 33.19], [-3.17, 6.87, 31.65], [2.68, 13.04, 30.9], [-3.82, 8.96, 30.12], [2.71, 13.08, 28.63], [-3.83, 9.02, 27.78], [-3.02, 6.98, 27.2], [4.68, 6.86, 37.66], [-1.81, 2.76, 37.04], [6.93, 6.36, 36.26], [-1.84, 2.76, 34.74], [6.91, 6.36, 33.96], [4.79, 6.88, 33.19], [6.93, 6.36, 31.66], [4.82, 6.86, 30.87], [-1.68, 2.77, 30.1], [4.82, 6.83, 28.61], [-1.71, 2.73, 27.73], [7.06, 6.27, 27.25], [1.05, 5.83, 37.66], [2.54, 7.38, 37.04], [3.3, 5.33, 36.26], [2.52, 7.38, 34.74], [3.28, 5.33, 33.96], [1.16, 5.85, 33.19], [3.35, 5.31, 31.66], [1.22, 5.87, 30.92], [2.7, 7.4, 30.09], [1.22, 5.86, 28.67], [2.73, 7.37, 27.73], [3.4, 5.24, 27.34], [-2.58, 4.81, 37.66], [-1.09, 6.35, 37.04], [-0.33, 4.31, 36.26], [-1.11, 6.35, 34.74], [-0.34, 4.31, 33.96], [-2.47, 4.83, 33.19], [-0.29, 4.31, 31.66], [-2.42, 4.82, 30.88], [-0.92, 6.38, 30.17], [-2.37, 4.81, 28.6], [-0.88, 6.39, 27.88], [-0.14, 4.31, 27.31], [3.96, 3.27, 37.66], [5.44, 4.81, 37.04], [-1.78, 14.06, 36.26], [5.42, 4.81, 34.74], [-1.8, 14.06, 33.96], [4.06, 3.29, 33.19], [-1.76, 14.02, 31.67], [4.11, 3.23, 30.9], [5.57, 4.8, 30.14], [4.1, 3.21, 28.62], [5.57, 4.74, 27.79], [-1.51, 14.05, 27.22], [0.33, 2.24, 37.66], [1.81, 3.79, 37.04], [-5.41, 13.03, 36.26], [1.79, 3.79, 34.74], [-5.42, 13.03, 33.96], [0.43, 2.26, 33.19], [-5.41, 13.02, 31.67], [0.44, 2.25, 30.89], [1.96, 3.79, 30.21], [0.44, 2.21, 28.61], [1.93, 3.77, 27.97], [-5.33, 13.07, 27.18]], "largest_force_eV_per_A": 0.016}, "notes_on_the_results": {"warnings": ["The joined cell has rearranged, moving an atom of Zn in ZnSe by 1.6 Å, and another search could end elsewhere.", "The crystals have begun to react or mix, and the values include that. These atoms have lost at least half of their shortest bonds to their own crystal, and are bonded to the other: 1 Zn of ZnSe (from Se to Co)."]}, "run_times": ["structure search with the learned potential PET-MAD and D3 (252 atoms): 421 s on 16 vCPUs (Intel Xeon).", "r²SCAN+rVV10 potentials and edges of a bulk crystal in our DFT code (2 atoms): 5 s on 16 vCPUs (Intel Xeon).", "HSE06 band edges of a bulk crystal in our DFT code (2 atoms): 6 s on 16 vCPUs (AMD EPYC).", "r²SCAN+rVV10 relaxation of a slab in our DFT code, 3 runs (120 to 252 atoms): 95 to 1,353 s each on 16 vCPUs (Intel Xeon).", "r²SCAN+rVV10 single point of a slab in our DFT code (252 atoms): 450 s on 60 vCPUs (AMD EPYC).", "r²SCAN+rVV10 single point of a slab in our DFT code, 2 runs (120 to 132 atoms): 79 to 127 s each on 16 vCPUs (Intel Xeon)."]}